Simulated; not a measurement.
{"formula": "Sc7As3", "space_group": "P6_3mc", "property": "plasma frequency and Fermi velocity", "method": {"name": "r²SCAN", "program": "The DFT code and BoltzTraP2 26.3.1", "known_error": "In our tests on 28 metals, its plasma frequencies missed the measured ones by 13% in the median and were mostly too high, most of all in the magnets Fe and FeSn, at 1.7 and 2.6 times the measured."}, "notes": ["BoltzTraP2 interpolated the bands from 748 irreducible k-points. The sums over the Fermi surface are at 300 K, without spin–orbit coupling. The plasma frequency is Drude's, unscreened. All electrons are taken to have one mean free path λ, which isn't calculated. Correlations that make electrons heavier are left out.", "These are the figures of the magnetic order that is given, and can change much with that order."], "caution": "The crystal's structure or ground state is in some doubt; see the notes after the results.", "values": {"plasma_frequency_eV": 1.06, "rms_fermi_velocity_1e5_m_per_s": 1.41, "resistivity_times_mean_free_path_1e-16_ohm_m2": 68.4, "lowest_plasma_frequency_eV": 0.77, "highest_plasma_frequency_eV": 1.47, "resistivity_times_mean_free_path_along_best_axis_1e-16_ohm_m2": 37.1, "resistivity_times_mean_free_path_along_worst_axis_1e-16_ohm_m2": 119, "spin_polarisation_of_current_percent": -6}, "structure": {"cell": {"a": 9.162, "c": 5.772}, "sites": [["Sc", "2b", "1/3", "2/3", 0], ["Sc", "6c", 0.1242, 0.8758, 0.161], ["Sc", "6c", 0.4665, 0.5335, 0.4151], ["As", "6c", 0.1923, 0.8077, 0.7116]], "relaxed_in": "r²SCAN", "starting_structure": "a guess, made by putting other elements into another crystal's structure, and relaxing or resizing it with learned potentials"}, "ground_state": {"method": "r²SCAN", "program": "dft", "energy_above_hull_meV_per_atom": 0, "magnetic_order": "ferromagnetic", "kind_of_order_is_decided_in_this_method": false}, "notes_on_the_results": {"notes": ["The plasma frequency is 0.77 eV in the ab plane and 1.47 along c, with a root mean square of 1.06.", "The resistivity times λ is 119 × 10⁻¹⁶ Ω m² in the ab plane and 37.1 along c, with a harmonic mean of 68.4.", "The mean plasma frequency is 0.72 eV for the majority spin and 0.77 eV for the minority spin, which add in squares. In these sums the two spins have 0.14 and 0.30 states per eV and atom, with root-mean-square velocities of 1.71 and 1.25 × 10⁵ m/s. With one relaxation time, the current's spin polarisation is 6%, in favour of the minority spin.", "The remaining notes are on the crystal's structure and ground state.", "The magnetic order is undecided, since the lowest states are too close to rank with confidence. DFT often gives a metal weak moments that the real one lacks, so this one's may not be real."]}, "run_times": {"this_property": ["r²SCAN single point with band energies, 10 runs (20 atoms, 360 k-points, spin-polarised): from 74 s (bands at 56 k-points) to 5.0 min (bands at 374 k-points) on 16 vCPUs (Intel Xeon), summing to 30 min.", "BoltzTraP2, band interpolation and Boltzmann transport, 5 runs (20 atoms, 22 bands): from 4 s (126 irreducible k-points) to 12 s (748 irreducible k-points) on 4 vCPUs (AMD EPYC), summing to 33 s.", "Together these used 8.1 vCPU-hours."]}}